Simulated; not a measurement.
{"material": "F-43m InSb(110) on R-3m Ba₃V₂O₈(01-12)", "family": "junctions of semiconductors and insulators", "design": {"substrate": "Ba3V2O8", "film": "InSb", "fit": 1}, "method": "One abrupt interface between two stoichiometric slabs in vacuum, at 0 K, with the film strained to the substrate. Indices are on the axes of each space group's standard setting. Each crystal was relaxed beforehand in r²SCAN+rVV10 in VASP. The learned potential PET-MAD ranked its faces and endings, and with D3 chose the arrangement, and but for magnetic metals and some other magnets set the film's thinning and inner displacements and each slab's far face, which DFT holds as they are. r²SCAN+rVV10 in our DFT code (PAW, 480 eV, dipole correction) relaxed up to 6 Å on each side of the interface, and the same atoms of each slab alone, for up to three pairs of endings. The values are those of the pair with the highest work of separation less the cost of its two cuts, which is the potential's less what the bare slabs gain in DFT. Band edges are those of the unstrained bulk crystals in HSE06, plus any spin–orbit shift from r²SCAN in VASP, lined up by the atoms' potentials in each slab's middle, and followed to the interface along any field there.", "check_against_measurements": {"summary": "The valence offsets were compared with published measurements on 103 pairs, whatever face was measured, and the conduction offsets on 40, many of them derived from measured gaps. They were 0.91 and 0.93 eV off (root mean square). Half of the valence offsets were within 0.38 eV, but 19 missed by over 1 eV, and the worst by 3.9 eV. Sorted afterwards, those with a face that is said to be made neutral by a partly filled plane, or with a warning of a field, did no better than predicting no change, and those with a gap of over 6 eV were about 1.2 eV off. The work and the dipole are unchecked. About a fifth of the library was added after this comparison: most of its magnets, ordered alloys and semimetals, every crystal of over 24 atoms, and those with Pr, Nd or a noble gas.", "properties": {"valence offset": {"bar": "missed, with a mean error in a change of 0.92 eV, against a bar of 0.35 and 1.76 for predicting no change", "least_change_taken_as_resolved": "0.95 eV"}, "conduction offset": {"bar": "missed, with a mean error in a change of 0.70 eV, against a bar of 0.35 and 1.42 for predicting no change", "least_change_taken_as_resolved": "0.95 eV"}}}, "known_limit": "Our DFT code often warns that a k-mesh, which is shifted off Γ, lacks the crystal's symmetry. For 107 bulk crystals with that warning, the HSE06 gaps were within 0.1 eV of VASP's. Its effect on the slabs is untested.", "warnings": ["Nothing tests how far the two crystals would react in time, or whether this interface could be grown. Other faces, endings or oxygen contents can give very different values."], "caution": "Some of these results are doubtful; see the notes after them.", "substrate": {"formula": "Ba3V2O8", "space_group": "R-3m", "lattice_lengths_A": [5.751, 5.751, 21.286], "face": "(01-12)", "cells_in_the_ending": 1, "outer_planes_before_relaxing": "BaO, O at 0.5 Å, V at 1.2 Å, BaO₄ at 2.1 Å", "on_the_relaxed_bare_face": "each element's outermost atom lies at a depth of 0.0 Å for O, 0.5 Å for Ba and 1.3 Å for V", "hse06_gap_eV": 5.34, "r2scan_rvv10_gap_without_spin_orbit_coupling_eV": 4.16, "spin_orbit_coupling_included": true, "bare_ionisation_energy_eV": 6.83, "bare_electron_affinity_eV": 1.49}, "film": {"formula": "InSb", "space_group": "F-43m", "lattice_lengths_A": [6.528, 6.528, 6.528], "face": "(110)", "cells_in_the_ending": 1, "outer_planes_before_relaxing": "InSb, InSb at 2.3 Å", "on_the_relaxed_bare_face": "each element's outermost atom lies at a depth of 0.0 Å for Sb and 0.8 Å for In", "note": "The lattice lengths are the unstrained crystal's, and the bare levels the strained film's.", "hse06_gap_eV": 0.09, "r2scan_rvv10_gap_without_spin_orbit_coupling_eV": 0.09, "spin_orbit_coupling_included": true, "bare_ionisation_energy_eV": 4.58, "bare_electron_affinity_eV": 4.49}, "fit": "3 cells of InSb(110) on 2 of Ba₃V₂O₈(01-12), with [1-1-2] along [01-1-1], in 90.1 Å² and 164 atoms; the film is strained by +1.7% and −2.0% in the plane and +0.4% along its normal", "values": {"valence_offset_eV": 3.49, "conduction_offset_eV": -1.76, "work_of_separation_J_per_m2": 0.45, "shortest_distance_across_A": 2.17, "interface_dipole_eV": 1.24, "alignment": "straddling (type I), with the lower conduction edge in InSb and the higher valence edge in InSb"}, "standard_errors": {}, "definitions": {"valence_offset_eV": "The film's valence edge less the substrate's.", "conduction_offset_eV": "The film's conduction edge less the substrate's.", "work_of_separation_J_per_m2": "The energy to part the interface into two relaxed slabs, with the film still strained.", "shortest_distance_across_A": "The shortest distance between an atom of the substrate and one of the film.", "interface_dipole_eV": "How far joining raises the film's levels against the substrate's, from where a common vacuum level puts them."}, "search": ["the learned potential PET-MAD, with D3's dispersion, relaxed 32 placings, and has a work of separation of 0.48 J/m² for this one", "Ba₃V₂O₈ ends, before relaxing and in one cell of its face, in BaO, O at 0.5 Å, V at 1.2 Å, BaO₄ at 2.1 Å", "InSb ends, before relaxing and in one cell of its face, in InSb, InSb at 2.3 Å"], "other_endings": [], "bonding": "shortest distance across 2.17 Å (In–O, the film's atom first); contacts within 1.17 times their covalent radii and 0.7 Å of both atoms' shortest: In–O 2.2 per nm² at 2.17–2.19 Å, Sb–Ba 4.4 per nm² at 3.44–4.02 Å, In–Ba 1.1 per nm² at 3.70 Å", "structure": {"cell_A": [[0.0, 7.834, 0.0], [-11.502, 0.0, 0.0], [0.0, 0.0, 56.0]], "symbols": "O Ba O V O O Ba O O V O Ba O O Ba O V O O Ba O O V O Ba O O Ba O V O O Ba O O V O Ba O O Ba O V O O Ba O O V O Ba O O Ba O V O O Ba O O V O Ba O O Ba O V O O Ba O O V O Ba O O Ba O V O O Ba O O V O Ba O O Ba O V O O Ba O O V O Ba O In Sb In Sb In Sb In Sb In Sb In Sb In Sb In Sb In Sb In Sb In Sb In Sb In Sb In Sb In Sb In Sb In Sb In Sb In Sb In Sb In Sb In Sb In Sb In Sb In Sb In Sb In Sb In Sb In Sb In Sb", "substrate_atoms": 104, "positions_from_the_learned_potential_A": [[-5.76, 6.18, 7.49], [-2.88, 5.49, 8.06], [-5.78, 1.03, 8.3], [-5.76, 7.28, 8.78], [-4.29, 3.85, 9.59], [-1.46, 3.85, 9.6], [-2.87, 1.53, 9.82], [-1.45, 7.01, 9.75], [-4.3, 7.02, 9.73], [-5.75, 3.64, 10.47], [-11.5, 2.11, 11.23], [-2.87, 5.39, 11.58], [-5.75, 4.82, 11.72], [-2.88, 0.28, 12.15], [-5.75, 7.56, 12.31], [-2.87, 3.01, 12.65], [-2.88, 1.48, 13.37], [-1.48, 5.93, 14.07], [-4.27, 5.93, 14.07], [-5.75, 3.61, 14.21], [-4.27, 1.3, 14.35], [-1.48, 1.3, 14.35], [-2.88, 5.74, 15.04], [-2.88, 4.2, 15.77], [-0.0, 7.49, 16.06], [-2.88, 6.95, 16.26], [-5.75, 2.38, 16.67], [-2.88, 1.84, 16.87], [-5.75, 5.14, 17.16], [-5.75, 3.59, 17.88], [-4.35, 0.2, 18.58], [-1.4, 0.2, 18.58], [-2.88, 5.72, 18.72], [-1.4, 3.41, 18.86], [-4.35, 3.41, 18.86], [-5.75, 0.02, 19.56], [-0.02, 6.3, 20.22], [-2.9, 1.75, 20.51], [-5.73, 1.23, 20.77], [-2.79, 4.49, 21.18], [-5.73, 3.94, 21.39], [-2.86, 7.2, 21.78], [-2.83, 5.63, 22.46], [-1.42, 2.55, 23.53], [-4.13, 2.3, 22.89], [-5.48, 7.77, 23.09], [-4.29, 5.38, 23.34], [-1.37, 5.46, 23.34], [-2.99, 2.15, 24.15], [-2.91, 0.53, 24.49], [-11.0, 3.96, 24.76], [-3.7, 3.0, 25.56], [-0.01, 6.18, 7.49], [-8.63, 5.49, 8.06], [-0.03, 1.03, 8.3], [-0.01, 7.28, 8.78], [-10.04, 3.85, 9.59], [-7.21, 3.85, 9.6], [-8.62, 1.53, 9.82], [-7.2, 7.01, 9.75], [-10.05, 7.02, 9.73], [-11.5, 3.64, 10.47], [-5.75, 2.11, 11.23], [-8.62, 5.39, 11.58], [-0.0, 4.82, 11.72], [-8.63, 0.28, 12.15], [-11.5, 7.56, 12.31], [-8.62, 3.01, 12.65], [-8.63, 1.48, 13.37], [-7.23, 5.93, 14.07], [-10.03, 5.93, 14.07], [0.0, 3.61, 14.21], [-10.03, 1.3, 14.35], [-7.23, 1.3, 14.35], [-8.63, 5.74, 15.04], [-8.63, 4.2, 15.77], [-5.75, 7.49, 16.06], [-8.63, 6.95, 16.26], [0.0, 2.38, 16.67], [-8.63, 1.84, 16.87], [-11.5, 5.14, 17.16], [0.0, 3.59, 17.88], [-10.1, 0.2, 18.58], [-7.15, 0.2, 18.58], [-8.63, 5.72, 18.72], [-7.15, 3.41, 18.86], [-10.1, 3.41, 18.86], [0.0, 0.02, 19.56], [-5.68, 6.32, 20.28], [-8.6, 1.76, 20.62], [-0.05, 1.2, 20.82], [-8.69, 4.44, 21.26], [-0.04, 3.97, 21.29], [-8.47, 7.18, 21.43], [-8.59, 5.77, 22.35], [-7.1, 2.12, 23.17], [-9.88, 1.9, 23.4], [-0.34, 0.04, 23.22], [-10.04, 5.78, 23.27], [-7.14, 5.57, 23.26], [-8.38, 1.87, 24.27], [-8.06, 0.48, 25.26], [-5.95, 4.29, 25.16], [-8.42, 3.23, 25.24], [-11.37, 0.81, 47.7], [-8.68, 1.0, 48.51], [-0.17, 5.16, 46.0], [-1.16, 2.52, 45.91], [-0.14, 1.2, 43.62], [-8.8, 1.18, 43.62], [-0.14, 5.12, 41.3], [-1.13, 2.48, 41.3], [-0.14, 1.2, 38.99], [-8.8, 1.18, 38.99], [-0.14, 5.12, 36.67], [-1.13, 2.48, 36.67], [-0.14, 1.2, 34.35], [-8.8, 1.18, 34.35], [-0.14, 5.12, 32.04], [-1.13, 2.48, 32.04], [-11.5, 1.13, 29.85], [-8.69, 1.23, 29.7], [-11.47, 4.73, 28.34], [-0.81, 2.21, 27.43], [-3.7, 6.03, 47.7], [-1.02, 6.22, 48.51], [-4.01, 2.55, 46.0], [-4.99, 7.74, 45.91], [-3.98, 6.42, 43.62], [-1.13, 6.4, 43.62], [-3.98, 2.51, 41.3], [-4.96, 7.7, 41.3], [-3.98, 6.42, 38.99], [-1.13, 6.4, 38.99], [-3.98, 2.51, 36.67], [-4.96, 7.7, 36.67], [-3.98, 6.42, 34.35], [-1.13, 6.4, 34.35], [-3.98, 2.51, 32.04], [-4.96, 7.7, 32.04], [-4.23, 6.4, 29.62], [-1.35, 6.5, 29.91], [-3.61, 2.09, 27.5], [-4.89, 7.43, 27.1], [-7.54, 3.42, 47.7], [-4.85, 3.61, 48.51], [-7.84, 7.77, 46.0], [-8.82, 5.13, 45.91], [-7.81, 3.81, 43.62], [-4.96, 3.79, 43.62], [-7.81, 7.73, 41.3], [-8.8, 5.09, 41.3], [-7.81, 3.81, 38.99], [-4.96, 3.79, 38.99], [-7.81, 7.73, 36.67], [-8.8, 5.09, 36.67], [-7.81, 3.81, 34.35], [-4.96, 3.79, 34.35], [-7.81, 7.73, 32.04], [-8.8, 5.09, 32.04], [-7.77, 3.89, 29.67], [-4.91, 3.67, 29.59], [-7.68, 7.83, 27.31], [-8.87, 5.27, 27.48]], "relaxed_positions_A": [[-5.76, 6.18, 7.49], [-2.88, 5.49, 8.06], [-5.78, 1.03, 8.3], [-5.76, 7.28, 8.78], [-4.29, 3.85, 9.59], [-1.46, 3.85, 9.6], [-2.87, 1.53, 9.82], [-1.45, 7.01, 9.75], [-4.3, 7.02, 9.73], [-5.75, 3.64, 10.47], [-11.5, 2.11, 11.23], [-2.87, 5.39, 11.58], [-5.75, 4.82, 11.72], [-2.88, 0.28, 12.15], [-5.75, 7.56, 12.31], [-2.87, 3.01, 12.65], [-2.88, 1.48, 13.37], [-1.48, 5.93, 14.07], [-4.27, 5.93, 14.07], [-5.75, 3.61, 14.21], [-4.27, 1.3, 14.35], [-1.48, 1.3, 14.35], [-2.88, 5.74, 15.04], [-2.88, 4.2, 15.77], [0.0, 7.49, 16.06], [-2.88, 6.95, 16.26], [-5.75, 2.38, 16.67], [-2.88, 1.84, 16.87], [-5.75, 5.14, 17.16], [-5.75, 3.59, 17.88], [-4.35, 0.2, 18.58], [-1.4, 0.2, 18.58], [-2.88, 5.72, 18.72], [-1.4, 3.41, 18.86], [-4.35, 3.41, 18.86], [-5.75, 0.02, 19.56], [-0.02, 6.3, 20.22], [-2.9, 1.75, 20.53], [-5.73, 1.23, 20.76], [-2.79, 4.47, 21.18], [-5.74, 3.94, 21.41], [-2.86, 7.19, 21.75], [-2.84, 5.62, 22.45], [-1.42, 2.55, 23.48], [-4.14, 2.3, 22.88], [-5.49, 7.77, 23.1], [-4.29, 5.38, 23.32], [-1.39, 5.45, 23.34], [-2.99, 2.16, 24.13], [-2.92, 0.54, 24.48], [-10.99, 3.95, 24.77], [-3.67, 3.03, 25.53], [-0.01, 6.18, 7.49], [-8.63, 5.49, 8.06], [-0.03, 1.03, 8.3], [-0.01, 7.28, 8.78], [-10.04, 3.85, 9.59], [-7.21, 3.85, 9.6], [-8.62, 1.53, 9.82], [-7.2, 7.01, 9.75], [-10.05, 7.02, 9.73], [-11.5, 3.64, 10.47], [-5.75, 2.11, 11.23], [-8.62, 5.39, 11.58], [0.0, 4.82, 11.72], [-8.63, 0.28, 12.15], [-11.5, 7.56, 12.31], [-8.62, 3.01, 12.65], [-8.63, 1.48, 13.37], [-7.23, 5.93, 14.07], [-10.03, 5.93, 14.07], [0.0, 3.61, 14.21], [-10.03, 1.3, 14.35], [-7.23, 1.3, 14.35], [-8.63, 5.74, 15.04], [-8.63, 4.2, 15.77], [-5.75, 7.49, 16.06], [-8.63, 6.95, 16.26], [0.0, 2.38, 16.67], [-8.63, 1.84, 16.87], [-11.5, 5.14, 17.16], [0.0, 3.59, 17.88], [-10.1, 0.2, 18.58], [-7.15, 0.2, 18.58], [-8.63, 5.72, 18.72], [-7.15, 3.41, 18.86], [-10.1, 3.41, 18.86], [0.0, 0.02, 19.56], [-5.68, 6.32, 20.28], [-8.61, 1.76, 20.64], [-0.04, 1.21, 20.81], [-8.68, 4.43, 21.25], [-0.03, 3.97, 21.31], [-8.46, 7.16, 21.41], [-8.59, 5.76, 22.34], [-7.11, 2.12, 23.11], [-9.89, 1.9, 23.36], [-0.33, 0.04, 23.22], [-10.05, 5.77, 23.24], [-7.14, 5.56, 23.26], [-8.38, 1.86, 24.23], [-8.06, 0.47, 25.21], [-5.96, 4.31, 25.2], [-8.41, 3.21, 25.21], [-11.39, 0.91, 47.7], [-8.7, 1.1, 48.51], [-0.19, 5.26, 46.0], [-1.17, 2.62, 45.91], [-0.16, 1.3, 43.62], [-8.82, 1.28, 43.62], [-0.16, 5.22, 41.3], [-1.15, 2.58, 41.31], [-0.16, 1.3, 38.99], [-8.82, 1.28, 38.99], [-0.16, 5.22, 36.67], [-1.15, 2.58, 36.67], [-0.16, 1.3, 34.35], [-8.82, 1.28, 34.35], [-0.16, 5.22, 32.04], [-1.15, 2.58, 32.04], [-11.48, 1.23, 29.87], [-8.69, 1.33, 29.68], [-11.5, 4.83, 28.32], [-0.84, 2.28, 27.45], [-3.72, 6.13, 47.7], [-1.04, 6.32, 48.51], [-4.03, 2.65, 46.0], [-5.01, 7.84, 45.91], [-4.0, 6.53, 43.62], [-1.15, 6.5, 43.62], [-4.0, 2.61, 41.3], [-4.98, 7.81, 41.31], [-4.0, 6.53, 38.99], [-1.15, 6.5, 38.99], [-4.0, 2.61, 36.67], [-4.98, 7.81, 36.67], [-4.0, 6.53, 34.35], [-1.15, 6.5, 34.35], [-4.0, 2.61, 32.04], [-4.98, 7.81, 32.04], [-4.24, 6.51, 29.62], [-1.36, 6.61, 29.89], [-3.64, 2.18, 27.53], [-4.91, 7.52, 27.08], [-7.56, 3.52, 47.7], [-4.87, 3.71, 48.51], [-7.86, 7.87, 46.0], [-8.84, 5.23, 45.91], [-7.83, 3.92, 43.62], [-4.98, 3.89, 43.62], [-7.83, 7.83, 41.3], [-8.82, 5.2, 41.31], [-7.83, 3.92, 38.99], [-4.98, 3.89, 38.99], [-7.83, 7.83, 36.67], [-8.82, 5.2, 36.67], [-7.83, 3.92, 34.35], [-4.98, 3.89, 34.35], [-7.83, 7.83, 32.04], [-8.82, 5.2, 32.04], [-7.81, 4.0, 29.68], [-4.95, 3.78, 29.59], [-7.72, 7.85, 27.33], [-8.89, 5.29, 27.42]], "largest_force_eV_per_A": 0.06}, "notes_on_the_results": {"warnings": ["r²SCAN inverts InSb's bands, at least with spin–orbit coupling, so its shifts are those of its p and s levels at Γ, which were told apart once beforehand. Its edges are less sure for that."]}, "run_times": ["structure search with the learned potential PET-MAD and D3 (164 atoms): 434 s on 16 vCPUs (AMD EPYC).", "r²SCAN+rVV10 potentials and edges of a bulk crystal in our DFT code, 2 runs (2 to 13 atoms): 5 to 6 s each on 16 vCPUs (AMD EPYC).", "HSE06 band edges of a bulk crystal in our DFT code, 2 runs (2 to 13 atoms): 6 to 21 s each on 16 vCPUs (AMD EPYC).", "r²SCAN+rVV10 relaxation of a slab in our DFT code, 3 runs (60 to 164 atoms): 84 to 1,782 s each on 16 vCPUs (Intel Xeon).", "r²SCAN+rVV10 single point of a slab in our DFT code, 3 runs (60 to 164 atoms): 44 to 592 s each on 16 vCPUs (AMD EPYC, Intel Xeon)."]}